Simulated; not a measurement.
{"material": "P2₁/m Ta₂Se₃(10-1) on P6₃mc AlN(11-20)", "family": "metals on semiconductors and insulators", "design": {"substrate": "AlN", "film": "Ta2Se3", "fit": 1}, "method": "One abrupt interface between two stoichiometric slabs in vacuum, at 0 K, with the film strained to the substrate. Indices are on the axes of each space group's standard setting. Each crystal was relaxed beforehand in r²SCAN+rVV10 in VASP. The learned potential PET-MAD ranked its faces and endings, and with D3 chose the arrangement, and but for magnetic metals and some other magnets set the film's thinning and inner displacements and each slab's far face, which DFT holds as they are. r²SCAN+rVV10 in our DFT code (PAW, 480 eV, dipole correction) relaxed up to 6 Å on each side of the interface, and the same atoms of each slab alone, for up to three pairs of endings. The values are those of the pair with the highest work of separation less the cost of its two cuts, which is the potential's less what the bare slabs gain in DFT. Band edges are those of the unstrained bulk crystals in HSE06, plus any spin–orbit shift from r²SCAN in VASP, lined up by the atoms' potentials in each slab's middle, and followed to the interface along any field there.", "check_against_measurements": {"summary": "The barriers were compared with published measurements on 249 pairs, whatever face was measured and with a pair's two barriers related by its measured gap, and were 0.45 eV off for electrons and 0.53 for holes (root mean square), with the largest misses on wide gaps. Their differences between two substrates under one metal beat predicting none, though for electrons only narrowly without the gaps of over 5 eV, but those between two metals on one substrate didn't: they were 0.44 eV off against 0.38, though 70% of those measured at 0.2 eV or more had the right sign. The works were compared with those of 62 pairs, mostly from liquid drops on ceramics or glass and then raised by 28% (the median by which the solid metals' calculated surface energies exceed their liquids' measured surface tensions), and were 0.76 J/m² too high on average, most of all on nitrides, SiC and diamond, and their differences were worse than predicting none (1.04 against 0.54 J/m²). The dipole is unchecked. Where two metals' barriers were calculated to differ by 0.65 eV or more, the measured difference was typically a third of that, so a ranking of metals is the calculation's, and may not hold in real contacts. The 25 electron barriers that were calculated at 0.6 eV or less, with 1.5 eV or more for holes, were 0.5 eV too low on average. About a fifth of the library was added after this comparison: most of its magnets, ordered alloys and semimetals, every crystal of over 24 atoms, and those with Pr, Nd or a noble gas. Eleven electron barriers with those metals, seven of them Cr's, were then 0.77 eV off, or 0.43 without Cr on BN, which was 2.2 eV too low. Three more were stopped unfinished.", "properties": {"electron barrier": {"bar": "missed, with an error in a change of substrate of 0.63 eV, against a bar of 0.40 and 1.31 for predicting no change", "least_change_taken_as_resolved": "0.65 eV"}, "hole barrier": {"bar": "missed, with an error in a change of substrate of 0.80 eV, against a bar of 0.40 and 1.71 for predicting no change", "least_change_taken_as_resolved": "0.8 eV"}}, "failed": {"a barrier's change between two metals on one substrate": "an error of 0.44 eV, against a bar of 0.40 and 0.38 for predicting no change", "work of separation": "an error in a change of 1.04 J/m², against a bar of 0.45 and 0.54 for predicting no change"}}, "known_limit": "Against measurements of liquid metals on crystals with a gap, this method's works of separation did worse than predicting no change. They are those of ideal, clean faces, and can be many times the measured ones, above all on diamond, SiC and nitrides.", "warnings": ["Nothing tests how far the two crystals would react in time, or whether this interface could be grown. Other faces, endings or oxygen contents can give very different values."], "substrate": {"formula": "AlN", "space_group": "P6_3mc", "lattice_lengths_A": [3.102, 3.102, 4.972], "face": "(11-20)", "cells_in_the_ending": 1, "outer_planes_before_relaxing": "Al₂N₂, Al₂N₂ at 1.6 Å", "on_the_relaxed_bare_face": "each element's outermost atom lies at a depth of 0.0 Å for N and 0.2 Å for Al", "hse06_gap_eV": 5.64, "r2scan_rvv10_gap_without_spin_orbit_coupling_eV": 4.88, "spin_orbit_coupling_included": false, "bare_ionisation_energy_eV": 6.85, "bare_electron_affinity_eV": 1.2}, "film": {"formula": "Ta2Se3", "space_group": "P2_1/m", "lattice_lengths_A": [6.552, 3.415, 9.216], "face": "(10-1)", "cells_in_the_ending": 1, "outer_planes_before_relaxing": "Se₂, Se at 0.5 Å, Ta at 0.8 Å, Ta₂ at 1.8 Å", "on_the_relaxed_bare_face": "each element's outermost atom lies at a depth of 0.0 Å for Se and 1.0 Å for Ta", "note": "The lattice lengths are the unstrained crystal's, and the bare levels the strained film's.", "bare_work_function_eV": 4.66}, "fit": "3 cells of Ta₂Se₃(10-1) on 4 of AlN(11-20), with [101] along [0001], in 106.8 Å² and 252 atoms; the film is strained by +4.9% and +0.3% in the plane and −1.6% along its normal", "values": {"electron_barrier_eV": 3.55, "hole_barrier_eV": 2.09, "work_of_separation_J_per_m2": 0.42, "shortest_distance_across_A": 2.73, "interface_dipole_eV": -0.09}, "standard_errors": {}, "definitions": {"electron_barrier_eV": "The substrate's conduction edge less the Fermi level.", "hole_barrier_eV": "The Fermi level less the substrate's valence edge.", "work_of_separation_J_per_m2": "The energy to part the interface into two relaxed slabs, with the film still strained.", "shortest_distance_across_A": "The shortest distance between an atom of the substrate and one of the film.", "interface_dipole_eV": "How far joining raises the film's levels against the substrate's, from where a common vacuum level puts them."}, "search": ["the learned potential PET-MAD, with D3's dispersion, relaxed 32 placings, and has a work of separation of 0.46 J/m² for this one", "AlN ends, before relaxing and in one cell of its face, in Al₂N₂, Al₂N₂ at 1.6 Å", "Ta₂Se₃ ends, before relaxing and in one cell of its face, in Se₂, Se at 0.5 Å, Ta at 0.8 Å, Ta₂ at 1.8 Å"], "other_endings": [], "bonding": "shortest distance across 2.73 Å (Se–Al, the film's atom first); contacts within 1.17 times their covalent radii and 0.7 Å of both atoms' shortest: Se–Al 1.9 per nm² at 2.73–2.81 Å", "structure": {"cell_A": [[9.944, 0.0, 0.0], [0.0, 10.744, 0.0], [0.0, 0.0, 43.2]], "symbols": "Al Al N N Al Al N N Al Al N N Al Al N N Al Al N N Al Al N N Al Al N N Al Al N N Al Al N N Al Al N N Al Al N N Al Al N N Al Al N N Al Al N N Al Al N N Al Al N N Al Al N N Al Al N N Al Al N N Al Al N N Al Al N N Al Al N N Al Al N N Al Al N N Al Al N N Al Al N N Al Al N N Al Al N N Al Al N N Al Al N N Al Al N N Al Al N N Al Al N N Al Al N N Al Al N N Al Al N N Al Al N N Al Al N N Al Al N N Al Al N N Al Al N N Al Al N N Al Al N N Al Al N N Al Al N N Al Al N N Al Al N N Al Al N N Se Se Se Ta Ta Ta Ta Se Se Se Se Se Se Ta Ta Ta Ta Se Se Se Se Se Se Ta Ta Ta Ta Se Se Se Se Se Se Ta Ta Ta Ta Se Se Se Se Se Se Ta Ta Ta Ta Se Se Se Se Se Se Ta Ta Ta Ta Se Se Se", "substrate_atoms": 192, "positions_from_the_learned_potential_A": [[4.87, 0.73, 7.35], [2.38, 4.64, 7.35], [3.11, 0.9, 7.18], [0.62, 4.48, 7.18], [4.97, 3.57, 8.66], [2.49, 1.8, 8.67], [3.08, 3.58, 8.7], [0.59, 1.79, 8.7], [4.96, 0.89, 10.28], [2.48, 4.48, 10.28], [3.06, 0.91, 10.26], [0.58, 4.47, 10.26], [4.96, 3.58, 11.81], [2.48, 1.79, 11.81], [3.07, 3.58, 11.81], [0.58, 1.79, 11.81], [4.96, 0.9, 13.36], [2.48, 4.48, 13.36], [3.07, 0.9, 13.36], [0.58, 4.48, 13.36], [4.96, 3.58, 14.91], [2.48, 1.79, 14.91], [3.07, 3.58, 14.91], [0.58, 1.79, 14.91], [4.96, 0.9, 16.46], [2.48, 4.48, 16.46], [3.07, 0.9, 16.46], [0.58, 4.48, 16.46], [4.96, 3.58, 18.01], [2.48, 1.79, 18.01], [3.07, 3.58, 18.01], [0.58, 1.79, 18.01], [4.96, 0.89, 19.56], [2.47, 4.48, 19.55], [3.07, 0.89, 19.56], [0.58, 4.48, 19.57], [4.96, 3.58, 21.09], [2.48, 1.8, 21.1], [3.06, 3.59, 21.1], [0.58, 1.79, 21.09], [4.98, 0.89, 22.68], [2.46, 4.47, 22.68], [3.09, 0.89, 22.65], [0.57, 4.49, 22.69], [4.85, 3.43, 23.99], [2.42, 1.87, 24.09], [3.08, 3.55, 24.14], [0.63, 1.77, 24.12], [4.87, 6.11, 7.35], [2.38, 10.01, 7.35], [3.11, 6.27, 7.18], [0.62, 9.85, 7.18], [4.97, 8.94, 8.66], [2.49, 7.18, 8.67], [3.08, 8.95, 8.7], [0.59, 7.16, 8.7], [4.96, 6.26, 10.28], [2.48, 9.85, 10.28], [3.06, 6.28, 10.26], [0.58, 9.84, 10.26], [4.96, 8.95, 11.81], [2.48, 7.17, 11.81], [3.07, 8.95, 11.81], [0.58, 7.16, 11.81], [4.96, 6.27, 13.36], [2.48, 9.85, 13.36], [3.07, 6.27, 13.36], [0.58, 9.85, 13.36], [4.96, 8.95, 14.91], [2.48, 7.16, 14.91], [3.07, 8.95, 14.91], [0.58, 7.16, 14.91], [4.96, 6.27, 16.46], [2.48, 9.85, 16.46], [3.07, 6.27, 16.46], [0.58, 9.85, 16.46], [4.96, 8.95, 18.01], [2.48, 7.16, 18.01], [3.07, 8.95, 18.01], [0.58, 7.16, 18.01], [4.96, 6.26, 19.55], [2.47, 9.85, 19.55], [3.07, 6.26, 19.55], [0.58, 9.85, 19.56], [4.97, 8.95, 21.09], [2.47, 7.17, 21.08], [3.07, 8.96, 21.09], [0.58, 7.16, 21.11], [4.96, 6.26, 22.67], [2.47, 9.88, 22.65], [3.07, 6.25, 22.64], [0.57, 9.86, 22.67], [4.87, 8.82, 23.99], [2.41, 7.34, 23.96], [3.1, 8.98, 24.11], [0.65, 7.23, 24.14], [9.84, 0.73, 7.35], [7.36, 4.64, 7.35], [8.08, 0.9, 7.18], [5.59, 4.48, 7.18], [0.0, 3.57, 8.66], [7.46, 1.8, 8.67], [8.05, 3.58, 8.7], [5.56, 1.79, 8.7], [9.93, 0.89, 10.28], [7.45, 4.48, 10.28], [8.03, 0.91, 10.26], [5.55, 4.47, 10.26], [9.94, 3.58, 11.81], [7.45, 1.79, 11.81], [8.04, 3.58, 11.81], [5.55, 1.79, 11.81], [9.94, 0.9, 13.36], [7.45, 4.48, 13.36], [8.04, 0.9, 13.36], [5.55, 4.48, 13.36], [9.94, 3.58, 14.91], [7.45, 1.79, 14.91], [8.04, 3.58, 14.91], [5.55, 1.79, 14.91], [9.94, 0.9, 16.46], [7.45, 4.48, 16.46], [8.04, 0.9, 16.46], [5.55, 4.48, 16.46], [9.94, 3.58, 18.01], [7.45, 1.79, 18.01], [8.04, 3.58, 18.01], [5.55, 1.79, 18.01], [9.93, 0.9, 19.55], [7.45, 4.48, 19.57], [8.04, 0.89, 19.56], [5.56, 4.48, 19.56], [9.94, 3.58, 21.11], [7.45, 1.79, 21.1], [8.04, 3.59, 21.13], [5.55, 1.79, 21.1], [0.0, 0.89, 22.67], [7.47, 4.49, 22.72], [8.05, 0.9, 22.69], [5.57, 4.49, 22.66], [9.88, 3.42, 24.09], [7.36, 1.97, 24.02], [8.08, 3.62, 24.24], [5.59, 1.81, 24.16], [9.84, 6.11, 7.35], [7.36, 10.01, 7.35], [8.08, 6.27, 7.18], [5.59, 9.85, 7.18], [0.0, 8.94, 8.66], [7.46, 7.18, 8.67], [8.05, 8.95, 8.7], [5.56, 7.16, 8.7], [9.93, 6.26, 10.28], [7.45, 9.85, 10.28], [8.03, 6.28, 10.26], [5.55, 9.84, 10.26], [9.94, 8.95, 11.81], [7.45, 7.17, 11.81], [8.04, 8.95, 11.81], [5.55, 7.16, 11.81], [9.94, 6.27, 13.36], [7.45, 9.85, 13.36], [8.04, 6.27, 13.36], [5.55, 9.85, 13.36], [9.94, 8.95, 14.91], [7.45, 7.16, 14.91], [8.04, 8.95, 14.91], [5.55, 7.16, 14.91], [9.94, 6.27, 16.46], [7.45, 9.85, 16.46], [8.04, 6.27, 16.46], [5.55, 9.85, 16.46], [9.94, 8.95, 18.01], [7.45, 7.16, 18.01], [8.04, 8.95, 18.01], [5.55, 7.16, 18.01], [9.93, 6.27, 19.56], [7.45, 9.85, 19.57], [8.04, 6.27, 19.56], [5.56, 9.85, 19.56], [9.93, 8.95, 21.11], [7.45, 7.17, 21.1], [8.03, 8.96, 21.15], [5.55, 7.16, 21.1], [9.94, 6.28, 22.7], [7.47, 9.86, 22.75], [8.05, 6.27, 22.68], [5.59, 9.86, 22.66], [9.89, 8.9, 24.14], [7.33, 7.31, 24.02], [8.08, 8.92, 24.29], [5.56, 7.18, 24.15], [2.43, 1.18, 35.9], [9.09, 2.98, 36.02], [6.07, 1.18, 35.65], [4.28, 2.98, 35.12], [1.07, 2.97, 34.35], [8.52, 1.18, 34.26], [5.31, 1.18, 33.12], [3.43, 2.97, 32.77], [0.51, 1.18, 32.63], [7.29, 2.97, 32.51], [5.25, 1.17, 30.27], [2.02, 3.04, 29.97], [9.08, 1.16, 29.9], [7.22, 2.95, 29.57], [4.03, 2.66, 28.48], [1.48, 1.18, 28.34], [8.24, 1.16, 27.54], [6.36, 2.88, 27.1], [3.27, 1.17, 26.54], [0.16, 3.02, 26.84], [2.43, 4.76, 35.9], [9.09, 6.56, 36.02], [6.07, 4.76, 35.65], [4.28, 6.56, 35.12], [1.07, 6.55, 34.35], [8.52, 4.76, 34.26], [5.31, 4.76, 33.12], [3.43, 6.55, 32.77], [0.51, 4.76, 32.63], [7.29, 6.55, 32.51], [5.23, 4.73, 30.2], [2.04, 6.56, 30.15], [9.03, 4.78, 29.88], [7.17, 6.54, 29.54], [3.96, 6.51, 28.51], [1.38, 4.98, 28.3], [8.14, 4.67, 27.52], [6.37, 6.53, 27.07], [3.42, 4.68, 26.86], [0.03, 6.51, 26.74], [2.43, 8.34, 35.9], [9.09, 10.14, 36.02], [6.07, 8.35, 35.65], [4.28, 10.14, 35.12], [1.07, 10.13, 34.35], [8.52, 8.34, 34.26], [5.31, 8.34, 33.12], [3.43, 10.13, 32.77], [0.51, 8.34, 32.63], [7.29, 10.13, 32.51], [5.23, 8.36, 30.17], [2.03, 10.04, 29.93], [9.02, 8.32, 29.82], [7.21, 10.13, 29.5], [4.05, 10.43, 28.47], [1.34, 8.09, 28.27], [8.15, 8.43, 27.43], [6.34, 10.22, 26.99], [3.42, 8.38, 26.91], [0.17, 10.09, 26.66]], "relaxed_positions_A": [[4.87, 0.73, 7.35], [2.38, 4.64, 7.35], [3.11, 0.9, 7.18], [0.62, 4.48, 7.18], [4.97, 3.57, 8.66], [2.49, 1.8, 8.67], [3.08, 3.58, 8.7], [0.59, 1.79, 8.7], [4.96, 0.89, 10.28], [2.48, 4.48, 10.28], [3.06, 0.91, 10.26], [0.58, 4.47, 10.26], [4.96, 3.58, 11.81], [2.48, 1.79, 11.81], [3.07, 3.58, 11.81], [0.58, 1.79, 11.81], [4.96, 0.9, 13.36], [2.48, 4.48, 13.36], [3.07, 0.9, 13.36], [0.58, 4.48, 13.36], [4.96, 3.58, 14.91], [2.48, 1.79, 14.91], [3.07, 3.58, 14.91], [0.58, 1.79, 14.91], [4.96, 0.9, 16.46], [2.48, 4.48, 16.46], [3.07, 0.9, 16.46], [0.58, 4.48, 16.46], [4.96, 3.58, 18.01], [2.48, 1.79, 18.01], [3.07, 3.58, 18.01], [0.58, 1.79, 18.01], [4.96, 0.89, 19.56], [2.47, 4.48, 19.56], [3.07, 0.9, 19.56], [0.58, 4.48, 19.57], [4.96, 3.58, 21.1], [2.48, 1.8, 21.11], [3.06, 3.59, 21.11], [0.58, 1.79, 21.1], [4.97, 0.88, 22.69], [2.47, 4.47, 22.7], [3.08, 0.89, 22.66], [0.57, 4.48, 22.71], [4.86, 3.43, 24.02], [2.41, 1.87, 24.12], [3.09, 3.54, 24.15], [0.62, 1.76, 24.15], [4.87, 6.11, 7.35], [2.38, 10.01, 7.35], [3.11, 6.27, 7.18], [0.62, 9.85, 7.18], [4.97, 8.94, 8.66], [2.49, 7.18, 8.67], [3.08, 8.95, 8.7], [0.59, 7.16, 8.7], [4.96, 6.26, 10.28], [2.48, 9.85, 10.28], [3.06, 6.28, 10.26], [0.58, 9.84, 10.26], [4.96, 8.95, 11.81], [2.48, 7.17, 11.81], [3.07, 8.95, 11.81], [0.58, 7.16, 11.81], [4.96, 6.27, 13.36], [2.48, 9.85, 13.36], [3.07, 6.27, 13.36], [0.58, 9.85, 13.36], [4.96, 8.95, 14.91], [2.48, 7.16, 14.91], [3.07, 8.95, 14.91], [0.58, 7.16, 14.91], [4.96, 6.27, 16.46], [2.48, 9.85, 16.46], [3.07, 6.27, 16.46], [0.58, 9.85, 16.46], [4.96, 8.95, 18.01], [2.48, 7.16, 18.01], [3.07, 8.95, 18.01], [0.58, 7.16, 18.01], [4.96, 6.27, 19.56], [2.47, 9.85, 19.56], [3.07, 6.26, 19.56], [0.58, 9.85, 19.57], [4.97, 8.95, 21.1], [2.48, 7.16, 21.09], [3.07, 8.96, 21.1], [0.58, 7.15, 21.11], [4.97, 6.25, 22.69], [2.47, 9.88, 22.67], [3.08, 6.26, 22.65], [0.57, 9.86, 22.67], [4.88, 8.82, 24.01], [2.42, 7.33, 24.0], [3.11, 8.98, 24.13], [0.65, 7.23, 24.15], [9.84, 0.73, 7.35], [7.36, 4.64, 7.35], [8.08, 0.9, 7.18], [5.59, 4.48, 7.18], [0.0, 3.57, 8.66], [7.46, 1.8, 8.67], [8.05, 3.58, 8.7], [5.56, 1.79, 8.7], [9.93, 0.89, 10.28], [7.45, 4.48, 10.28], [8.03, 0.91, 10.26], [5.55, 4.47, 10.26], [9.94, 3.58, 11.81], [7.45, 1.79, 11.81], [8.04, 3.58, 11.81], [5.55, 1.79, 11.81], [9.94, 0.9, 13.36], [7.45, 4.48, 13.36], [8.04, 0.9, 13.36], [5.55, 4.48, 13.36], [9.94, 3.58, 14.91], [7.45, 1.79, 14.91], [8.04, 3.58, 14.91], [5.55, 1.79, 14.91], [9.94, 0.9, 16.46], [7.45, 4.48, 16.46], [8.04, 0.9, 16.46], [5.55, 4.48, 16.46], [9.94, 3.58, 18.01], [7.45, 1.79, 18.01], [8.04, 3.58, 18.01], [5.55, 1.79, 18.01], [9.94, 0.9, 19.56], [7.45, 4.48, 19.57], [8.04, 0.89, 19.56], [5.56, 4.48, 19.56], [9.94, 3.58, 21.12], [7.45, 1.79, 21.1], [8.04, 3.59, 21.13], [5.55, 1.79, 21.11], [0.01, 0.89, 22.68], [7.47, 4.5, 22.72], [8.05, 0.9, 22.67], [5.57, 4.48, 22.67], [9.88, 3.42, 24.13], [7.36, 1.98, 24.0], [8.08, 3.61, 24.25], [5.6, 1.8, 24.17], [9.84, 6.11, 7.35], [7.36, 10.01, 7.35], [8.08, 6.27, 7.18], [5.59, 9.85, 7.18], [0.0, 8.94, 8.66], [7.46, 7.18, 8.67], [8.05, 8.95, 8.7], [5.56, 7.16, 8.7], [9.93, 6.26, 10.28], [7.45, 9.85, 10.28], [8.03, 6.28, 10.26], [5.55, 9.84, 10.26], [9.94, 8.95, 11.81], [7.45, 7.17, 11.81], [8.04, 8.95, 11.81], [5.55, 7.16, 11.81], [9.94, 6.27, 13.36], [7.45, 9.85, 13.36], [8.04, 6.27, 13.36], [5.55, 9.85, 13.36], [9.94, 8.95, 14.91], [7.45, 7.16, 14.91], [8.04, 8.95, 14.91], [5.55, 7.16, 14.91], [9.94, 6.27, 16.46], [7.45, 9.85, 16.46], [8.04, 6.27, 16.46], [5.55, 9.85, 16.46], [9.94, 8.95, 18.01], [7.45, 7.16, 18.01], [8.04, 8.95, 18.01], [5.55, 7.16, 18.01], [9.94, 6.27, 19.56], [7.45, 9.85, 19.57], [8.04, 6.27, 19.57], [5.56, 9.85, 19.56], [9.93, 8.94, 21.12], [7.45, 7.17, 21.11], [8.04, 8.96, 21.14], [5.55, 7.15, 21.11], [9.95, 6.27, 22.71], [7.47, 9.86, 22.75], [8.05, 6.28, 22.68], [5.59, 9.86, 22.67], [9.9, 8.9, 24.15], [7.35, 7.31, 24.04], [8.08, 8.93, 24.29], [5.57, 7.18, 24.17], [2.49, 1.18, 36.03], [9.15, 2.97, 36.15], [6.13, 1.18, 35.78], [4.34, 2.97, 35.24], [1.13, 2.96, 34.48], [8.58, 1.18, 34.38], [5.36, 1.17, 33.24], [3.49, 2.96, 32.9], [0.57, 1.17, 32.76], [7.35, 2.97, 32.64], [5.29, 1.17, 30.38], [2.05, 3.03, 30.02], [9.11, 1.16, 29.96], [7.24, 2.92, 29.64], [4.08, 2.62, 28.56], [1.48, 1.15, 28.42], [8.23, 1.16, 27.59], [6.36, 2.88, 27.18], [3.24, 1.17, 26.62], [0.15, 3.05, 26.91], [2.49, 4.76, 36.03], [9.15, 6.55, 36.15], [6.13, 4.76, 35.78], [4.34, 6.55, 35.24], [1.13, 6.54, 34.48], [8.58, 4.76, 34.38], [5.36, 4.75, 33.24], [3.49, 6.55, 32.9], [0.57, 4.76, 32.76], [7.35, 6.55, 32.64], [5.28, 4.72, 30.32], [2.1, 6.57, 30.25], [9.02, 4.78, 29.98], [7.18, 6.54, 29.6], [3.98, 6.51, 28.59], [1.33, 5.05, 28.38], [8.12, 4.69, 27.61], [6.32, 6.53, 27.15], [3.38, 4.69, 26.95], [-0.03, 6.5, 26.77], [2.49, 8.34, 36.03], [9.15, 10.14, 36.15], [6.13, 8.34, 35.78], [4.34, 10.14, 35.24], [1.13, 10.13, 34.48], [8.58, 8.34, 34.38], [5.36, 8.34, 33.24], [3.49, 10.13, 32.9], [0.57, 8.34, 32.76], [7.35, 10.13, 32.64], [5.28, 8.37, 30.28], [2.06, 10.04, 30.03], [9.01, 8.32, 29.9], [7.23, 10.17, 29.57], [4.09, 10.47, 28.56], [1.29, 8.04, 28.37], [8.12, 8.39, 27.51], [6.36, 10.21, 27.08], [3.38, 8.38, 27.01], [0.16, 10.07, 26.75]], "largest_force_eV_per_A": 0.05}, "run_times": ["structure search with the learned potential PET-MAD and D3 (252 atoms): 515 s on 16 vCPUs (Intel Xeon).", "r²SCAN+rVV10 potentials and edges of a bulk crystal in our DFT code (4 atoms): 4 s on 16 vCPUs (AMD EPYC).", "HSE06 band edges of a bulk crystal in our DFT code (4 atoms): 8 s on 16 vCPUs (Intel Xeon).", "r²SCAN+rVV10 relaxation of a slab in our DFT code, 3 runs (60 to 252 atoms): 86 to 506 s each on 16 vCPUs (Intel Xeon).", "r²SCAN+rVV10 single point of a slab in our DFT code (252 atoms): 374 s on 60 vCPUs (Intel Xeon).", "r²SCAN+rVV10 single point of a slab in our DFT code, 2 runs (60 to 192 atoms): 104 to 141 s each on 16 vCPUs (Intel Xeon)."]}